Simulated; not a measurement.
{"material": "I-42d SiO₂(100) on P-4m2 InGaP₂(100) [zincblende (110)]", "family": "junctions of semiconductors and insulators", "design": {"substrate": "InGaP2", "film": "SiO2 I-42d", "fit": 1}, "method": "One abrupt interface between two stoichiometric slabs in vacuum, at 0 K, with the film strained to the substrate. Indices are on the axes of each space group's standard setting. Each crystal was relaxed beforehand in r²SCAN+rVV10 in VASP. The learned potential PET-MAD ranked its faces and endings, and with D3 chose the arrangement, and but for magnetic metals and some other magnets set the film's thinning and inner displacements and each slab's far face, which DFT holds as they are. r²SCAN+rVV10 in our DFT code (PAW, 480 eV, dipole correction) relaxed up to 6 Å on each side of the interface, and the same atoms of each slab alone, for up to three pairs of endings. The values are those of the pair with the highest work of separation less the cost of its two cuts, which is the potential's less what the bare slabs gain in DFT. That pair's bare film is then compared, by its shape, with a table, made once beforehand, of the substrates that this library's calculations relaxed for the same cut of its face. Here the most like of them lies clearly above the lowest in a cell that tiles this one, of those with no more paired anions. So the film is also started from that lowest slab, strained to fit, and relaxed and run in the same way as the search's. It ends 0.69 J/m² lower, so the work of separation, the film's bare levels and the dipole are that film's. The field that carries the film's band edges to the interface in the joined cell is still fitted with the search's own film. Band edges are those of the unstrained bulk crystals in HSE06, plus any spin–orbit shift, lined up by the atoms' potentials in each slab's middle, and followed to the interface along any field there. The spin–orbit shifts of InGaP₂ are from r²SCAN in VASP.", "check_against_measurements": {"summary": "The valence offsets were compared with published measurements on 103 pairs, whatever face was measured, and the conduction offsets on 40, many of them derived from measured gaps. They were 0.91 and 0.93 eV off (root mean square). Half of the valence offsets were within 0.38 eV, but 19 missed by over 1 eV, and the worst by 3.9 eV. Sorted afterwards, those with a face that is said to be made neutral by a partly filled plane, or with a warning of a field, did no better than predicting no change, and those with a gap of over 6 eV were about 1.2 eV off. The work and the dipole are unchecked. About a fifth of the library was added after this comparison: most of its magnets, ordered alloys and semimetals, every crystal of over 24 atoms, and those with Pr, Nd or a noble gas.", "properties": {"valence offset": {"bar": "missed, with a mean error in a change of 0.92 eV, against a bar of 0.35 and 1.76 for predicting no change", "least_change_taken_as_resolved": "0.95 eV"}, "conduction offset": {"bar": "missed, with a mean error in a change of 0.70 eV, against a bar of 0.35 and 1.42 for predicting no change", "least_change_taken_as_resolved": "0.95 eV"}}}, "known_limit": "Our DFT code often warns that a k-mesh, which is shifted off Γ, lacks the crystal's symmetry. For 107 bulk crystals with that warning, the HSE06 gaps were within 0.1 eV of VASP's. Its effect on the slabs is untested.", "warnings": ["Under this face, InGaP₂'s ordered cell has planes with unlike shares of In and Ga, where a random alloy's are alike. So its bare levels and the values belong to this ordering and ending, and needn't be the alloy's.", "InGaP₂ is a small ordered cell, which stands for a crystal whose mixed atoms are usually disordered. Its gap and band edges may differ from a random one's by a few tenths of an eV.", "Nothing tests how far the two crystals would react in time, or whether this interface could be grown. Other faces, endings or oxygen contents can give very different values."], "caution": "Some of these results are doubtful; see the notes after them.", "substrate": {"formula": "InGaP2", "space_group": "P-4m2", "lattice_lengths_A": [3.985, 3.985, 5.709], "face": "(100)", "cells_in_the_ending": 1, "outer_planes_before_relaxing": "GaP, InP at 2.0 Å", "on_the_relaxed_bare_face": "each element's outermost atom lies at a depth of 0.0 Å for P, 0.7 Å for Ga and 2.1 Å for In", "hse06_gap_eV": 1.78, "r2scan_rvv10_gap_without_spin_orbit_coupling_eV": 1.39, "spin_orbit_coupling_included": true, "bare_ionisation_energy_eV": 5.76, "bare_electron_affinity_eV": 3.98}, "film": {"formula": "SiO2", "space_group": "I-42d", "lattice_lengths_A": [4.886, 4.886, 7.298], "face": "(100)", "cells_in_the_ending": 1, "outer_planes_before_relaxing": "O, O at 0.7 Å, Si₂ at 1.2 Å, O at 1.7 Å (the cut goes through a plane of O₂, and leaves it partly filled, with O)", "on_the_relaxed_bare_face": "each element's outermost atom lies at a depth of 0.0 Å for O and 1.0 Å for Si", "note": "The lattice lengths are the unstrained crystal's, and the bare levels the strained film's.", "hse06_gap_eV": 7.83, "r2scan_rvv10_gap_without_spin_orbit_coupling_eV": 6.53, "spin_orbit_coupling_included": false, "bare_ionisation_energy_eV": 9.71, "bare_electron_affinity_eV": 1.88}, "fit": "2 cells of SiO₂(100) on 3 of InGaP₂(100), with [001] along [011], in 68.2 Å² and 168 atoms; the film is strained by +0.4% and −4.7% in the plane and +1.3% along its normal", "values": {"valence_offset_eV": -3.85, "conduction_offset_eV": 2.2, "work_of_separation_J_per_m2": 0.87, "shortest_distance_across_A": 1.83, "interface_dipole_eV": 0.1, "alignment": "straddling (type I), with the lower conduction edge in InGaP₂ and the higher valence edge in InGaP₂"}, "standard_errors": {"valence_offset_eV": 0.08, "conduction_offset_eV": 0.08, "work_of_separation_J_per_m2": 0.03, "shortest_distance_across_A": 0.07, "interface_dipole_eV": 0.09}, "definitions": {"valence_offset_eV": "The film's valence edge less the substrate's.", "conduction_offset_eV": "The film's conduction edge less the substrate's.", "work_of_separation_J_per_m2": "The energy to part the interface into two relaxed slabs, with the film still strained.", "shortest_distance_across_A": "The shortest distance between an atom of the substrate and one of the film.", "interface_dipole_eV": "How far joining raises the film's levels against the substrate's, from where a common vacuum level puts them.", "standard_errors": "Rough allowances for tied endings or joined cells, a field in a slab, charge in r²SCAN's bands or a semimetal's gap on the k-mesh. They aren't statistical, and leave out the method's own error."}, "search": ["the learned potential PET-MAD, with D3's dispersion, relaxed 32 placings of 2 pairs of endings, and has a work of separation of 1.47 J/m² for this one, against its own bare slabs", "InGaP₂ ends, before relaxing and in one cell of its face, in GaP, InP at 2.0 Å", "SiO₂ ends, before relaxing and in one cell of its face, in O, O at 0.7 Å, Si₂ at 1.2 Å, O at 1.7 Å (the cut goes through a plane of O₂, and leaves it partly filled, with O)", "InGaP₂'s indices are on its ordered cell's axes, and its (100) is the (110) face of its parent zincblende"], "other_endings": ["with InGaP₂ ending in InP, GaP at 2.0 Å, the search's own cells rank 0.06 J/m² behind in the same DFT, and that pair was taken no further", "another pair of endings ties with the first, in this ranking or in the potential's alone, so its values could have come first"], "bonding": "shortest distance across 1.83 Å (O–Ga, the film's atom first); contacts within 1.17 times their covalent radii and 0.7 Å of both atoms' shortest: O–Ga 4.4 per nm² at 1.83–2.14 Å, Si–P 2.9 per nm² at 2.25–2.29 Å", "structure": {"cell_A": [[3.985, 5.709, 0.0], [-7.969, 5.709, 0.0], [0.0, 0.0, 56.0]], "symbols": "In P Ga P In P Ga P In P Ga P In P Ga P In P Ga P In P Ga P In P Ga P In P Ga P In P Ga P In P Ga P In P Ga P In P Ga P In P Ga P In P Ga P In P Ga P In P Ga P In P Ga P In P Ga P O O Si Si O O O O Si Si O O O O Si Si O O O O Si Si O O O O Si Si O O O O Si Si O O O O Si Si O O O O Si Si O O O O Si Si O O O O Si Si O O O O Si Si O O O O Si Si O O O O Si Si O O O O Si Si O O O O Si Si O O O O Si Si O O", "substrate_atoms": 72, "positions_from_the_learned_potential_A": [[-3.99, 5.31, 7.26], [-2.0, 9.66, 6.7], [-1.99, 8.55, 8.81], [-3.98, 7.24, 8.84], [-3.98, 5.7, 10.87], [-1.99, 9.84, 10.84], [-1.99, 8.56, 12.84], [-3.98, 7.26, 12.84], [-3.98, 5.71, 14.83], [-1.99, 9.87, 14.83], [-1.99, 8.56, 16.82], [-3.98, 7.26, 16.82], [-3.98, 5.71, 18.81], [-1.99, 9.87, 18.81], [-1.99, 8.56, 20.81], [-3.98, 7.26, 20.81], [-3.98, 5.71, 22.8], [-1.99, 9.87, 22.8], [-2.02, 8.5, 24.72], [-4.03, 7.24, 24.76], [-3.97, 5.53, 26.64], [-2.14, 9.93, 26.57], [-2.23, 8.35, 28.25], [-3.82, 6.71, 28.75], [-3.99, 11.01, 7.26], [1.99, 3.95, 6.7], [-5.98, 8.55, 8.81], [0.0, 1.53, 8.84], [-3.98, 11.41, 10.87], [1.99, 4.13, 10.84], [1.99, 2.85, 12.84], [-0.0, 1.55, 12.84], [0.0, 0.0, 14.83], [1.99, 4.16, 14.83], [1.99, 2.85, 16.82], [-0.0, 1.55, 16.82], [0.0, 0.0, 18.81], [1.99, 4.16, 18.81], [1.99, 2.85, 20.81], [-0.0, 1.55, 20.81], [0.0, 0.0, 22.8], [1.99, 4.16, 22.8], [1.96, 2.88, 24.82], [0.0, 1.5, 24.83], [3.83, 5.7, 26.88], [1.93, 4.05, 26.9], [-5.7, 8.09, 28.66], [-0.01, 1.49, 28.98], [-0.01, 5.31, 7.26], [-2.0, 3.95, 6.7], [-1.99, 2.84, 8.81], [0.0, 7.24, 8.84], [0.0, 5.7, 10.87], [-1.99, 4.13, 10.84], [-1.99, 2.85, 12.84], [-0.0, 7.26, 12.84], [0.0, 5.71, 14.83], [-1.99, 4.16, 14.83], [-1.99, 2.85, 16.82], [-0.0, 7.26, 16.82], [0.0, 5.71, 18.81], [-1.99, 4.16, 18.81], [-1.99, 2.85, 20.81], [-0.0, 7.26, 20.81], [0.0, 5.71, 22.8], [-1.99, 4.16, 22.8], [-1.93, 2.84, 24.74], [0.05, 7.26, 24.88], [0.12, 5.9, 27.11], [-1.8, 4.3, 26.57], [-1.53, 3.29, 28.64], [0.11, 8.06, 28.81], [-3.96, 2.94, 49.3], [-0.26, 2.87, 48.85], [0.16, 1.28, 48.38], [-0.79, 3.97, 47.88], [-2.25, 4.5, 47.84], [0.18, 4.75, 46.91], [-0.63, 1.3, 46.9], [-0.39, 7.28, 46.28], [0.17, 5.89, 45.71], [-0.78, 8.76, 45.74], [1.68, 5.95, 45.2], [-3.81, 3.35, 44.47], [-0.76, 5.41, 44.49], [-0.3, 2.96, 43.78], [-3.79, 4.39, 43.23], [-0.79, 4.39, 43.23], [-2.29, 4.39, 42.64], [0.18, 4.79, 42.0], [-0.77, 1.13, 42.0], [-0.3, 7.24, 41.31], [0.2, 5.81, 40.76], [3.2, 5.82, 40.76], [1.7, 5.82, 40.17], [-3.81, 3.37, 39.53], [-0.77, 5.41, 39.53], [-0.3, 2.96, 38.84], [-3.79, 4.39, 38.28], [-0.79, 4.39, 38.28], [-2.29, 4.39, 37.7], [0.18, 4.79, 37.06], [-0.77, 1.13, 37.06], [-0.3, 7.24, 36.36], [0.2, 5.81, 35.81], [3.2, 5.82, 35.81], [1.7, 5.82, 35.22], [-3.84, 3.45, 34.57], [-0.77, 5.45, 34.57], [-0.26, 2.96, 34.17], [-3.74, 4.27, 33.19], [-0.74, 4.32, 33.44], [-2.19, 4.28, 32.76], [0.3, 4.53, 32.21], [-0.87, 1.49, 32.16], [-0.86, 6.67, 31.36], [0.07, 5.39, 30.86], [3.12, 6.21, 30.88], [1.59, 5.89, 30.47], [-0.66, 4.63, 29.64], [0.03, 0.09, 49.3], [-4.24, 5.72, 48.85], [-3.83, 4.14, 48.38], [-4.77, 6.83, 47.88], [-6.23, 7.35, 47.84], [-3.8, 7.6, 46.91], [-4.61, 4.16, 46.9], [-4.38, 10.13, 46.28], [-3.82, 8.74, 45.71], [3.2, 5.9, 45.74], [-2.3, 8.81, 45.2], [0.17, 0.5, 44.47], [-4.75, 8.26, 44.49], [-4.28, 5.81, 43.78], [0.2, 1.53, 43.23], [-4.77, 7.25, 43.23], [-6.27, 7.25, 42.64], [-3.81, 7.65, 42.0], [-4.75, 3.98, 42.0], [-4.28, 10.1, 41.31], [-3.79, 8.67, 40.76], [-0.79, 8.67, 40.76], [-2.29, 8.68, 40.17], [0.18, 0.51, 39.53], [-4.75, 8.27, 39.53], [-4.28, 5.81, 38.84], [0.2, 1.53, 38.28], [-4.77, 7.25, 38.28], [-6.27, 7.25, 37.7], [-3.81, 7.65, 37.06], [-4.75, 3.98, 37.06], [-4.28, 10.1, 36.36], [-3.79, 8.67, 35.81], [-0.79, 8.67, 35.81], [-2.29, 8.68, 35.21], [0.16, 0.45, 34.53], [-4.78, 8.08, 34.68], [-4.3, 5.77, 33.37], [0.18, 1.61, 33.4], [-4.79, 7.3, 33.27], [-6.31, 7.34, 32.74], [-3.84, 8.14, 32.26], [-4.49, 3.52, 31.97], [-3.85, 10.73, 31.4], [-3.87, 9.15, 31.01], [-0.9, 8.19, 30.82], [-2.37, 8.84, 30.29], [-5.17, 9.07, 30.11]], "relaxed_positions_A": [[-3.99, 5.31, 7.26], [-2.0, 9.66, 6.7], [-1.99, 8.55, 8.81], [-3.98, 7.24, 8.84], [-3.98, 5.7, 10.87], [-1.99, 9.84, 10.84], [-1.99, 8.56, 12.84], [-3.98, 7.26, 12.84], [-3.98, 5.71, 14.83], [-1.99, 9.87, 14.83], [-1.99, 8.56, 16.82], [-3.98, 7.26, 16.82], [-3.98, 5.71, 18.81], [-1.99, 9.87, 18.81], [-1.99, 8.56, 20.81], [-3.98, 7.26, 20.81], [-3.98, 5.71, 22.8], [-1.99, 9.87, 22.8], [-2.02, 8.5, 24.72], [-4.03, 7.24, 24.78], [-3.98, 5.53, 26.65], [-2.14, 9.93, 26.59], [-2.24, 8.31, 28.23], [-3.82, 6.67, 28.8], [-3.99, 11.01, 7.26], [1.99, 3.95, 6.7], [-5.98, 8.55, 8.81], [0.0, 1.53, 8.84], [-3.98, 11.41, 10.87], [1.99, 4.13, 10.84], [1.99, 2.85, 12.84], [0.0, 1.55, 12.84], [0.0, 0.0, 14.83], [1.99, 4.16, 14.83], [1.99, 2.85, 16.82], [0.0, 1.55, 16.82], [0.0, 0.0, 18.81], [1.99, 4.16, 18.81], [1.99, 2.85, 20.81], [0.0, 1.55, 20.81], [0.0, 0.0, 22.8], [1.99, 4.16, 22.8], [1.96, 2.87, 24.81], [-0.0, 1.5, 24.84], [3.82, 5.7, 26.89], [1.92, 4.05, 26.9], [-5.69, 8.1, 28.65], [-0.0, 1.49, 29.0], [-0.01, 5.31, 7.26], [-2.0, 3.95, 6.7], [-1.99, 2.84, 8.81], [0.0, 7.24, 8.84], [0.0, 5.7, 10.87], [-1.99, 4.13, 10.84], [-1.99, 2.85, 12.84], [0.0, 7.26, 12.84], [0.0, 5.71, 14.83], [-1.99, 4.16, 14.83], [-1.99, 2.85, 16.82], [0.0, 7.26, 16.82], [0.0, 5.71, 18.81], [-1.99, 4.16, 18.81], [-1.99, 2.85, 20.81], [0.0, 7.26, 20.81], [0.0, 5.71, 22.8], [-1.99, 4.16, 22.8], [-1.93, 2.84, 24.74], [0.05, 7.26, 24.89], [0.12, 5.9, 27.12], [-1.8, 4.3, 26.58], [-1.53, 3.29, 28.66], [0.12, 8.07, 28.81], [-3.96, 2.95, 49.3], [-0.26, 2.88, 48.84], [0.15, 1.29, 48.38], [-0.79, 3.98, 47.87], [-2.25, 4.5, 47.84], [0.18, 4.75, 46.9], [-0.63, 1.31, 46.9], [-0.4, 7.28, 46.27], [0.16, 5.89, 45.7], [-0.79, 8.76, 45.74], [1.68, 5.96, 45.19], [-3.82, 3.36, 44.47], [-0.77, 5.41, 44.48], [-0.3, 2.97, 43.78], [-3.79, 4.39, 43.22], [-0.79, 4.4, 43.22], [-2.29, 4.4, 42.64], [0.17, 4.8, 42.0], [-0.77, 1.13, 42.0], [-0.3, 7.25, 41.3], [0.19, 5.82, 40.75], [3.19, 5.82, 40.75], [1.69, 5.83, 40.17], [-3.81, 3.37, 39.52], [-0.77, 5.42, 39.52], [-0.3, 2.97, 38.83], [-3.79, 4.39, 38.28], [-0.79, 4.4, 38.28], [-2.29, 4.4, 37.69], [0.17, 4.8, 37.05], [-0.77, 1.13, 37.05], [-0.3, 7.25, 36.36], [0.19, 5.82, 35.8], [3.19, 5.82, 35.8], [1.69, 5.82, 35.22], [-3.84, 3.46, 34.58], [-0.79, 5.46, 34.58], [-0.27, 2.97, 34.17], [-3.74, 4.28, 33.19], [-0.75, 4.32, 33.43], [-2.2, 4.28, 32.76], [0.29, 4.55, 32.22], [-0.88, 1.49, 32.17], [-0.86, 6.67, 31.35], [0.07, 5.4, 30.86], [3.13, 6.2, 30.88], [1.6, 5.88, 30.48], [-0.65, 4.63, 29.65], [0.02, 0.09, 49.3], [-4.25, 5.73, 48.84], [-3.83, 4.14, 48.38], [-4.78, 6.83, 47.87], [-6.24, 7.36, 47.84], [-3.81, 7.61, 46.9], [-4.62, 4.16, 46.9], [-4.38, 10.14, 46.27], [-3.82, 8.75, 45.7], [3.2, 5.91, 45.74], [-2.31, 8.81, 45.19], [0.17, 0.5, 44.47], [-4.75, 8.27, 44.48], [-4.29, 5.82, 43.78], [0.19, 1.54, 43.22], [-4.78, 7.25, 43.22], [-6.28, 7.25, 42.64], [-3.81, 7.65, 42.0], [-4.76, 3.99, 42.0], [-4.29, 10.1, 41.3], [-3.79, 8.67, 40.75], [-0.79, 8.68, 40.75], [-2.29, 8.68, 40.17], [0.17, 0.52, 39.52], [-4.76, 8.27, 39.52], [-4.29, 5.82, 38.83], [0.19, 1.54, 38.28], [-4.78, 7.25, 38.28], [-6.28, 7.25, 37.69], [-3.81, 7.65, 37.05], [-4.76, 3.99, 37.05], [-4.29, 10.1, 36.36], [-3.79, 8.67, 35.8], [-0.79, 8.68, 35.8], [-2.3, 8.68, 35.21], [0.16, 0.47, 34.54], [-4.78, 8.09, 34.68], [-4.3, 5.78, 33.38], [0.18, 1.61, 33.4], [-4.8, 7.31, 33.26], [-6.32, 7.36, 32.74], [-3.84, 8.14, 32.26], [-4.51, 3.52, 31.99], [-3.85, 10.73, 31.43], [-3.86, 9.16, 31.01], [-0.89, 8.2, 30.81], [-2.37, 8.85, 30.3], [-5.13, 9.1, 30.07]], "largest_force_eV_per_A": 0.057}, "notes_on_the_results": {"warnings": ["Alone, the slab of SiO₂ has states deep in its gap, as a face that isn't fully reconstructed does. Its bare levels, the dipole and the work may therefore be far from a real surface's, and so may the line-up where the crystals hardly bond.", "Alone, the slab of SiO₂ has rearranged, moving an atom of O by 2.1 Å. Its bare levels are that slab's, and the work is measured against it.", "The joined cell is the search's own, and wasn't started again from the lower bare film, so it may not be the lowest. A lower one would have a higher work, and could have another line-up and dipole.", "The comparison with measurements had each search's own bare slabs and joined cell, so it doesn't test a work that is found this way."]}, "run_times": ["structure search with the learned potential PET-MAD and D3 (168 atoms): 483 s on 16 vCPUs (AMD EPYC).", "r²SCAN+rVV10 potentials and edges of a bulk crystal in our DFT code, 2 runs (4 to 6 atoms): 5 to 6 s each on 16 vCPUs (AMD EPYC).", "HSE06 band edges of a bulk crystal in our DFT code, 2 runs (4 to 6 atoms): 8 s each on 16 vCPUs (AMD EPYC).", "r²SCAN+rVV10 relaxation of a slab in our DFT code, 5 runs (72 to 168 atoms): 39 to 335 s each on 16 vCPUs (AMD EPYC, Intel Xeon).", "r²SCAN+rVV10 single point of a slab in our DFT code, 5 runs (72 to 168 atoms): 32 to 450 s each on 16 vCPUs (AMD EPYC).", "r²SCAN+rVV10 relaxation of the film that starts from the table's slab in our DFT code (96 atoms): 74 s on 16 vCPUs (Intel Xeon).", "r²SCAN+rVV10 single point of the film that starts from the table's slab in our DFT code (96 atoms): 41 s on 16 vCPUs (Intel Xeon).", "HSE06 band edges of InGaP₂, at listed points and over the zone, in our DFT code (4 atoms): 10 s on 16 vCPUs (Intel Xeon).", "HSE06 band edges of SiO₂, at listed points and over the zone, in our DFT code (6 atoms): 9 s on 16 vCPUs (AMD EPYC)."]}